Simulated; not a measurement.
{"formula": "Hf2NiAg3", "space_group": "P4mm", "property": "magnetic ground state among collinear orders", "method": {"name": "r²SCAN", "program": "dft", "known_error": "On metals with no moment on V to Ni or in an f shell in our tests, it told rightly whether a magnet has a net moment or is an antiferromagnet in 4 of 7, gave moments to 7 of 18 that have no magnetic order, and made weak magnets' moments several times too large. Its competing phases and elements may have used any of our builds. Put on one zero, their energies agreed within 0.13 meV per atom in nine of ten, but about one magnetic run in fifty ended in another state."}, "notes": ["The moments are spins alone, and a site's is that within a sphere whose radius is about 0.4 of its atom's shortest bond.", "A label such as Hf1 counts that element's sites, in the structure's order.", "The values with spin–orbit coupling rest on a further run, with no atom moved and the spins started along c. All the others leave it out.", "r²SCAN can give a metal moments that are too large, or that the real one lacks, and can choose the wrong order."], "caution": "Some of these results are doubtful; see the notes after them.", "structure": {"cell": {"a": 3.425, "c": 8.827}, "sites": [["Hf", "1a", 0, 0, 0], ["Hf", "1b", 0.5, 0.5, 0.4733], ["Ni", "1a", 0, 0, 0.3332], ["Ag", "1a", 0, 0, 0.6558], ["Ag", "1b", 0.5, 0.5, 0.1692], ["Ag", "1b", 0.5, 0.5, 0.8205]], "relaxed_in": "r²SCAN", "starting_structure": "a guess, made by putting other elements into a known structure and scaling its cell"}, "values": {"magnetic_order": "antiferromagnetic", "kind_of_order_is_decided_in_this_method": false, "net_moment_μB_per_formula_unit": 0.0, "site_moments_μB": {"Hf1": [0.2, -0.2]}, "with_spin_orbit": {"sizes_of_spin_moments_μB": {"Hf": {"from": 0.0, "to": 0.19}}}, "without_it_on_the_same_k_points": {"sizes_of_spin_moments_μB": {"Hf": {"from": 0.0, "to": 0.19}}}, "list_of_orders": [{"order": "the ground state's order (spins opposed in all of the Hf1–Hf1 pairs at 8.83 Å)", "energy_meV_per_magnetic_atom": -1.4}, {"order": "parallel spins", "energy_meV_per_magnetic_atom": 0}, {"order": "no moments", "energy_meV_per_magnetic_atom": 28}]}, "ground_state": {"method": "r²SCAN", "program": "dft", "energy_above_hull_meV_per_atom": 107}, "notes_on_the_results": {"notes": ["By their coarse meshes of k-points, the list's energies can be several meV off.", "The magnetic order is undecided, since the lowest states are too close to rank with confidence. One of them has a net moment of 0.4 μB per formula unit, and the values are for another. Spins are parallel out to 7.66 Å, and opposed in all of the Hf1–Hf1 pairs at 8.83 Å and in all at 9.47 Å. The spins form alternating (001) layers, 8.8 Å apart.", "This is the lowest state found from seven collinear starts. The list's distances and energies, per magnetic atom, are from rougher runs with fewer k-points, on the structure relaxed from parallel spins. With the full k-points, and relaxed only where that promised a gain, this state lies 1.0 meV per magnetic atom below parallel spins. Relaxing this order promised next to no gain, so its structure is the one to which the parallel start relaxed. The atoms that count as magnetic here are half of the Hf."]}}